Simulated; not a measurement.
{"formula": "Mg5P8", "space_group": "C2/m", "property": "elastic stiffness", "method": {"name": "r²SCAN, from the stresses under strains of about 1% with the atoms relaxed, at 0 K", "program": "dft", "known_error": "In our tests of r²SCAN on semiconductors and insulators without moments, the bulk modulus was typically 6% from the measured one (167 crystals), and the shear modulus 4%, mostly too high (57)."}, "notes": ["The constants are the independent ones, in Voigt's notation, with x along a and y in the plane of a and b.", "The first three moduli are a polycrystal's, as Hill's means of Reuss's and Voigt's bounds, and they give the sound speeds and the Debye temperature. The hydrostatic bulk modulus is a single crystal's, in the limit of zero pressure. The minimum conductivity is Cahill's estimate of what vibrations alone would carry in the same solid fully disordered, at high temperature, and isn't the crystal's.", "An elastically stable crystal can still have unstable vibrations."], "values": {"bulk_modulus_GPa": 66.9, "shear_modulus_GPa": 48.5, "young_modulus_GPa": 117, "poisson_ratio": 0.21, "elastically_stable": true, "elastic_constants_GPa": {"C11": 136, "C12": 35.6, "C13": 30.5, "C22": 134, "C23": 26.8, "C33": 146, "C44": 43.9, "C55": 46.9, "C66": 45.3, "C15": 0.3, "C25": 2.6, "C35": 0.1, "C46": 1.8}, "density_g_per_cm3": 2.57, "hydrostatic_bulk_modulus_GPa": 66.9, "bulk_modulus_bounds_GPa": [66.9, 66.9], "shear_modulus_bounds_GPa": [48.3, 48.8], "universal_anisotropy_index": 0.05, "bulk_over_shear_modulus": 1.38, "young_moduli_along_x_y_z_GPa": [123, 122, 137], "linear_compressibilities_along_x_y_z_per_TPa": [4.9, 5.2, 4.86], "longitudinal_sound_speed_km_per_s": 7.15, "transverse_sound_speed_km_per_s": 4.34, "mean_sound_speed_km_per_s": 4.8, "debye_temperature_K": 542, "minimum_lattice_thermal_conductivity_W_per_m_K": 1.3}, "structure": {"cell": {"a": 6.421, "b": 11.102, "c": 7.023, "beta": 107.72}, "sites": [["Mg", "2a", 0, 0, 0], ["Mg", "4g", 0, 0.331, 0], ["Mg", "4h", 0, 0.1666, 0.5], ["P", "4i", 0.2576, 0, 0.7447], ["P", "4i", 0.4461, 0, 0.3322], ["P", "8j", 0.2418, 0.3386, 0.7467]], "relaxed_in": "r²SCAN", "starting_structure": "a guess, made by putting other elements into another crystal's structure, and relaxing or resizing it with learned potentials"}, "ground_state": {"method": "r²SCAN", "program": "dft", "energy_above_hull_meV_per_atom": 77, "magnetic_order": "none"}, "notes_on_the_results": {"notes": ["The remaining notes are on the crystal's structure and ground state.", "At its size, the gap in r²SCAN is typically 20 to 40% too narrow, by our tests, and can be under half the real one."]}, "run_times": {"this_property": ["r²SCAN relaxation in a fixed cell for the elastic constants, 9 runs (13 atoms, 240 k-points): from 10 s to 40 s (both of those: 5 steps) on 16 vCPUs, summing to 3.7 min."]}}